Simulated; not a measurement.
{"series": "Domain walls in MgSe, on its own relaxed lattice", "what_changes": "the wall", "about": "These values are gathered from the members' own records, and the series may have further members that aren't given here. A pair of members is compared in the methods that have both. The methods disagree on it if two put it in opposite orders, each by more than any stated margin, and it's otherwise too close to tell if one is within that margin. Signs are counted likewise. A percentage is null where the mean size is within the margin. Agreement between methods doesn't show that they're right.", "quantities": [{"quantity": "the wall's energy, in mJ/m²", "methods_and_checks": ["Plane-wave PAW DFT at 0 K in the DFT code. r²SCAN+rVV10, r²SCAN and PBEsol each have their own structures, and the LDA and HSE06 are single points on the first's, scaled to their own lattices. No directly measured wall energy was found to check these against."], "members": [{"member": "180° wall on (10-10), the zigzag inversion boundary IDB*", "r²SCAN+rVV10": 82.7, "r²SCAN": 74.8, "PBEsol": 72.6, "LDA": 81.5, "HSE06": 69.6}, {"member": "180° wall on (11-20), the armchair inversion boundary", "r²SCAN+rVV10": 97.4, "r²SCAN": 88.2, "PBEsol": 85.8, "LDA": 95.9, "HSE06": 82.0}, {"member": "180° wall on (21-30), an IDB* with a kink every 2½ cells, whose step moves those kinks", "r²SCAN+rVV10": 95.1, "r²SCAN": 86.0, "PBEsol": 83.7, "LDA": 93.6, "HSE06": 80.0}, {"member": "180° wall on (31-40), an IDB* with a kink every 3½ cells, whose step moves those kinks", "r²SCAN+rVV10": 92.8, "r²SCAN": 84.0, "PBEsol": 81.6, "LDA": 91.4, "HSE06": 78.1}], "agreement": {"margin": 2.0, "all methods": {"on_each_member's_sign": {"agree": 4, "disagree": 0}, "on_each_pair's_order": {"agree": 4, "disagree": 0, "too_close_to_tell": 2}}, "r²SCAN against r²SCAN+rVV10": {"on_each_member's_sign": {"agree": 4, "disagree": 0}, "on_each_pair's_order": {"agree": 5, "disagree": 0, "too_close_to_tell": 1}, "mean_difference": -8.75, "mean_absolute_difference_as_percent_of_the_mean_size": 9.5, "mean_absolute_difference_in_changes_between_members_as_percent_of_their_mean_size": 9.1}, "PBEsol against r²SCAN+rVV10": {"on_each_member's_sign": {"agree": 4, "disagree": 0}, "on_each_pair's_order": {"agree": 6, "disagree": 0}, "mean_difference": -11.1, "mean_absolute_difference_as_percent_of_the_mean_size": 12.0, "mean_absolute_difference_in_changes_between_members_as_percent_of_their_mean_size": 10.1}, "LDA against r²SCAN+rVV10": {"on_each_member's_sign": {"agree": 4, "disagree": 0}, "on_each_pair's_order": {"agree": 6, "disagree": 0}, "mean_difference": -1.4, "mean_absolute_difference_as_percent_of_the_mean_size": 1.5, "mean_absolute_difference_in_changes_between_members_as_percent_of_their_mean_size": 2.2}, "HSE06 against r²SCAN+rVV10": {"on_each_member's_sign": {"agree": 4, "disagree": 0}, "on_each_pair's_order": {"agree": 4, "disagree": 0, "too_close_to_tell": 2}, "mean_difference": -14.6, "mean_absolute_difference_as_percent_of_the_mean_size": 15.8, "mean_absolute_difference_in_changes_between_members_as_percent_of_their_mean_size": 15.7}}}, {"quantity": "the barrier to one step of the whole wall, in mJ/m²", "methods_and_checks": ["Plane-wave PAW DFT at 0 K in the DFT code. r²SCAN+rVV10, r²SCAN and PBEsol each have their own structures, and the LDA and HSE06 are single points on the first's, scaled to their own lattices. These barriers are for a periodic cell, and none has been checked against a measurement. In AlN eight defects' effects on one changed by 100% of their mean size, on average, in a cell of twice the area."], "members": [{"member": "180° wall on (10-10), the zigzag inversion boundary IDB*", "r²SCAN+rVV10": 179.3, "r²SCAN": 177.9, "PBEsol": 162.5, "LDA": 173.1, "HSE06": 173.2}, {"member": "180° wall on (11-20), the armchair inversion boundary", "r²SCAN+rVV10": 96.7, "r²SCAN": 96.2, "PBEsol": 87.4, "LDA": 93.2, "HSE06": 93.7}, {"member": "180° wall on (21-30), an IDB* with a kink every 2½ cells, whose step moves those kinks", "r²SCAN+rVV10": 63.3, "r²SCAN": 63.0, "PBEsol": 57.1, "LDA": 61.0, "HSE06": 61.3}, {"member": "180° wall on (31-40), an IDB* with a kink every 3½ cells, whose step moves those kinks", "r²SCAN+rVV10": 46.5, "r²SCAN": 46.2, "PBEsol": 41.9, "LDA": 44.7, "HSE06": 44.9}], "agreement": {"margin": 2.0, "all methods": {"on_each_member's_sign": {"agree": 4, "disagree": 0}, "on_each_pair's_order": {"agree": 6, "disagree": 0}}, "r²SCAN against r²SCAN+rVV10": {"on_each_member's_sign": {"agree": 4, "disagree": 0}, "on_each_pair's_order": {"agree": 6, "disagree": 0}, "mean_difference": -0.625, "mean_absolute_difference_as_percent_of_the_mean_size": 0.6, "mean_absolute_difference_in_changes_between_members_as_percent_of_their_mean_size": 0.8}, "PBEsol against r²SCAN+rVV10": {"on_each_member's_sign": {"agree": 4, "disagree": 0}, "on_each_pair's_order": {"agree": 6, "disagree": 0}, "mean_difference": -9.23, "mean_absolute_difference_as_percent_of_the_mean_size": 9.6, "mean_absolute_difference_in_changes_between_members_as_percent_of_their_mean_size": 9.2}, "LDA against r²SCAN+rVV10": {"on_each_member's_sign": {"agree": 4, "disagree": 0}, "on_each_pair's_order": {"agree": 6, "disagree": 0}, "mean_difference": -3.45, "mean_absolute_difference_as_percent_of_the_mean_size": 3.6, "mean_absolute_difference_in_changes_between_members_as_percent_of_their_mean_size": 3.3}, "HSE06 against r²SCAN+rVV10": {"on_each_member's_sign": {"agree": 4, "disagree": 0}, "on_each_pair's_order": {"agree": 6, "disagree": 0}, "mean_difference": -3.18, "mean_absolute_difference_as_percent_of_the_mean_size": 3.3, "mean_absolute_difference_in_changes_between_members_as_percent_of_their_mean_size": 3.4}}}]}